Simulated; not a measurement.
{"material": "Pbam Ru₅Si₃(100) on P4₂/nmc ZrO₂(001)", "family": "metals on semiconductors and insulators", "design": {"substrate": "ZrO2 P4_2/nmc", "film": "Ru5Si3", "fit": 1}, "method": "One abrupt interface between two stoichiometric slabs in vacuum, at 0 K, with the film strained to the substrate. Indices are on the axes of each space group's standard setting. Each crystal was relaxed beforehand in r²SCAN+rVV10 in VASP. The learned potential PET-MAD ranked its faces and endings, and with D3 chose the arrangement, and but for magnetic metals and some other magnets set the film's thinning and inner displacements and each slab's far face, which DFT holds as they are. r²SCAN+rVV10 in our DFT code (PAW, 480 eV, dipole correction) relaxed up to 6 Å on each side of the interface, and the same atoms of each slab alone, for up to three pairs of endings. The values are those of the pair with the highest work of separation less the cost of its two cuts, which is the potential's less what the bare slabs gain in DFT. Band edges are those of the unstrained bulk crystals in HSE06, plus any spin–orbit shift from r²SCAN in VASP, lined up by the atoms' potentials in each slab's middle, and followed to the interface along any field there.", "check_against_measurements": {"summary": "The barriers were compared with published measurements on 249 pairs, whatever face was measured and with a pair's two barriers related by its measured gap, and were 0.45 eV off for electrons and 0.53 for holes (root mean square), with the largest misses on wide gaps. Their differences between two substrates under one metal beat predicting none, though for electrons only narrowly without the gaps of over 5 eV, but those between two metals on one substrate didn't: they were 0.44 eV off against 0.38, though 70% of those measured at 0.2 eV or more had the right sign. The works were compared with those of 62 pairs, mostly from liquid drops on ceramics or glass and then raised by 28% (the median by which the solid metals' calculated surface energies exceed their liquids' measured surface tensions), and were 0.76 J/m² too high on average, most of all on nitrides, SiC and diamond, and their differences were worse than predicting none (1.04 against 0.54 J/m²). The dipole is unchecked. Where two metals' barriers were calculated to differ by 0.65 eV or more, the measured difference was typically a third of that, so a ranking of metals is the calculation's, and may not hold in real contacts. The 25 electron barriers that were calculated at 0.6 eV or less, with 1.5 eV or more for holes, were 0.5 eV too low on average. About a fifth of the library was added after this comparison: most of its magnets, ordered alloys and semimetals, every crystal of over 24 atoms, and those with Pr, Nd or a noble gas. Eleven electron barriers with those metals, seven of them Cr's, were then 0.77 eV off, or 0.43 without Cr on BN, which was 2.2 eV too low. Three more were stopped unfinished.", "properties": {"electron barrier": {"bar": "missed, with an error in a change of substrate of 0.63 eV, against a bar of 0.40 and 1.31 for predicting no change", "least_change_taken_as_resolved": "0.65 eV"}, "hole barrier": {"bar": "missed, with an error in a change of substrate of 0.80 eV, against a bar of 0.40 and 1.71 for predicting no change", "least_change_taken_as_resolved": "0.8 eV"}}, "failed": {"a barrier's change between two metals on one substrate": "an error of 0.44 eV, against a bar of 0.40 and 0.38 for predicting no change", "work of separation": "an error in a change of 1.04 J/m², against a bar of 0.45 and 0.54 for predicting no change"}}, "known_limit": "Against measurements of liquid metals on crystals with a gap, this method's works of separation did worse than predicting no change. They are those of ideal, clean faces, and can be many times the measured ones, above all on diamond, SiC and nitrides.", "warnings": ["Nothing tests how far the two crystals would react in time, or whether this interface could be grown. Other faces, endings or oxygen contents can give very different values."], "caution": "Some of these results are doubtful; see the notes after them.", "substrate": {"formula": "ZrO2", "space_group": "P4_2/nmc", "lattice_lengths_A": [3.596, 3.596, 5.201], "face": "(001)", "cells_in_the_ending": 1, "outer_planes_before_relaxing": "O, Zr at 1.0 Å, O at 2.1 Å, O at 2.6 Å", "on_the_relaxed_bare_face": "each element's outermost atom lies at a depth of 0.0 Å for O and 0.9 Å for Zr", "hse06_gap_eV": 5.69, "r2scan_rvv10_gap_without_spin_orbit_coupling_eV": 4.58, "spin_orbit_coupling_included": true, "bare_ionisation_energy_eV": 8.88, "bare_electron_affinity_eV": 3.19}, "film": {"formula": "Ru5Si3", "space_group": "Pbam", "lattice_lengths_A": [5.232, 9.775, 4.016], "face": "(100)", "cells_in_the_ending": 1, "outer_planes_before_relaxing": "Ru₂Si, Ru₂Si at 1.1 Å, RuSi at 1.9 Å, Ru₂Si at 2.7 Å", "on_the_relaxed_bare_face": "each element's outermost atom lies at a depth of 0.0 Å for Ru and 0.1 Å for Si", "note": "The lattice lengths are the unstrained crystal's, and the bare levels the strained film's.", "bare_work_function_eV": 4.61}, "fit": "2 cells of Ru₅Si₃(100) on 6 of ZrO₂(001), with [001] along [120], in 77.6 Å² and 206 atoms; the film is strained by +3.7% and −4.7% in the plane and +1.4% along its normal", "values": {"electron_barrier_eV": 1.48, "hole_barrier_eV": 4.21, "work_of_separation_J_per_m2": 1.64, "shortest_distance_across_A": 1.71, "interface_dipole_eV": -0.06}, "standard_errors": {"electron_barrier_eV": 0.01, "hole_barrier_eV": 0.01, "interface_dipole_eV": 0.01, "shortest_distance_across_A": 0.02}, "definitions": {"electron_barrier_eV": "The substrate's conduction edge less the Fermi level.", "hole_barrier_eV": "The Fermi level less the substrate's valence edge.", "work_of_separation_J_per_m2": "The energy to part the interface into two relaxed slabs, with the film still strained.", "shortest_distance_across_A": "The shortest distance between an atom of the substrate and one of the film.", "interface_dipole_eV": "How far joining raises the film's levels against the substrate's, from where a common vacuum level puts them.", "standard_errors": "Rough allowances for tied endings, a field in a slab, charge in r²SCAN's bands or a semimetal's gap on the k-mesh. They aren't statistical, and leave out the method's own error."}, "search": ["the learned potential PET-MAD, with D3's dispersion, relaxed 30 placings of 3 pairs of endings, and has a work of separation of 1.78 J/m² for this one", "ZrO₂ ends, before relaxing and in one cell of its face, in O, Zr at 1.0 Å, O at 2.1 Å, O at 2.6 Å", "Ru₅Si₃ ends, before relaxing and in one cell of its face, in Ru₂Si, Ru₂Si at 1.1 Å, RuSi at 1.9 Å, Ru₂Si at 2.7 Å"], "other_endings": ["in the same DFT with Ru₅Si₃ ending in Ru₂Si, RuSi at 0.9 Å, Ru₂Si at 1.7 Å, Ru₂Si at 2.7 Å, which ranks 0.04 J/m² behind: electron barrier 1.49 eV, hole barrier 4.20 eV, dipole −0.08 eV and work of separation 1.64 J/m², with a bare work function of 4.61 eV for Ru₅Si₃ and Si–O nearest across (its joined cell's furthest atom, of O, moved 0.95 Å)", "in the same DFT with Ru₅Si₃ ending in RuSi, Ru₂Si at 0.8 Å, Ru₂Si at 1.8 Å, RuSi at 2.6 Å, which ranks 0.09 J/m² behind: electron barrier 1.35 eV, hole barrier 4.34 eV, dipole +0.12 eV and work of separation 1.53 J/m², with a bare work function of 4.67 eV for Ru₅Si₃ and Si–O nearest across (its joined cell's furthest atom, of Si, moved 0.88 Å)", "another pair of endings ties with the first, in this ranking or in the potential's alone, so its values could have come first"], "bonding": "shortest distance across 1.71 Å (Si–O, the film's atom first); contacts within 1.17 times their covalent radii and 0.7 Å of both atoms' shortest: Si–O 2.6 per nm² at 1.71–1.74 Å, Ru–O 6.4 per nm² at 2.07–2.25 Å, Ru–Zr 5.2 per nm² at 2.64–3.70 Å", "structure": {"cell_A": [[3.596, 7.192, 0.0], [-7.192, 7.192, 0.0], [0.0, 0.0, 44.8]], "symbols": "O Zr O O Zr O O Zr O O Zr O O Zr O O Zr O O Zr O O Zr O O Zr O O Zr O O Zr O O Zr O O Zr O O Zr O O Zr O O Zr O O Zr O O Zr O O Zr O O Zr O O Zr O O Zr O O Zr O O Zr O O Zr O O Zr O O Zr O O Zr O O Zr O O Zr O O Zr O O Zr O O Zr O O Zr O O Zr O O Zr O O Zr O O Zr O O Zr O O Zr O O Zr O O Zr O Ru Si Si Ru Ru Ru Ru Si Ru Si Si Ru Ru Ru Ru Si Ru Si Si Ru Ru Ru Ru Si Ru Si Si Ru Ru Ru Ru Si Ru Si Si Ru Ru Ru Ru Si Ru Si Si Ru Ru Ru Ru Si Ru Si Si Ru Ru Ru Ru Si Ru Si Si Ru Ru Ru Ru Si Ru Si Si Ru Ru Ru Ru Si Ru Si Si Ru Ru Ru Ru Si", "substrate_atoms": 126, "positions_from_the_learned_potential_A": [[-1.82, 3.6, 6.79], [-1.81, 5.4, 7.74], [-3.61, 5.4, 8.67], [-1.81, 3.6, 9.41], [-0.02, 10.79, 10.38], [-3.6, 5.4, 11.38], [-1.8, 3.6, 11.99], [-1.8, 5.39, 13.0], [-3.6, 5.39, 14.04], [-1.8, 3.6, 14.56], [-3.6, 3.6, 15.6], [-3.6, 5.39, 16.64], [-1.8, 3.6, 17.16], [-1.8, 5.39, 18.2], [-3.6, 5.43, 19.23], [-1.82, 3.68, 19.83], [-3.63, 3.64, 20.79], [-4.08, 5.48, 21.7], [-2.29, 3.67, 22.54], [-1.67, 5.31, 23.59], [-3.55, 5.29, 24.35], [-1.82, 7.2, 6.79], [-1.81, 9.0, 7.74], [-3.61, 9.0, 8.67], [-1.81, 7.2, 9.41], [-3.61, 7.19, 10.38], [-3.6, 8.99, 11.38], [-1.8, 7.19, 11.99], [-1.8, 8.99, 13.0], [-3.6, 8.99, 14.04], [-1.8, 7.19, 14.56], [-3.6, 7.19, 15.6], [-3.6, 8.99, 16.64], [-1.8, 7.19, 17.16], [-1.8, 8.99, 18.2], [-3.59, 8.99, 19.21], [-1.78, 7.19, 19.77], [-3.56, 7.21, 20.74], [-3.46, 8.97, 21.7], [-2.0, 7.06, 22.55], [-2.16, 8.94, 23.39], [-4.13, 9.14, 24.18], [-1.82, 10.8, 6.79], [-1.81, 12.59, 7.74], [-3.61, 12.6, 8.67], [-1.81, 10.8, 9.41], [-3.61, 10.79, 10.38], [-3.6, 12.59, 11.38], [-1.8, 10.79, 11.99], [-1.8, 12.59, 13.0], [-3.6, 12.59, 14.04], [-1.8, 10.79, 14.56], [-3.6, 10.79, 15.6], [-3.6, 12.59, 16.64], [-1.8, 10.79, 17.16], [-1.8, 12.59, 18.2], [-3.6, 12.71, 19.27], [-1.85, 10.85, 19.82], [-3.62, 10.81, 20.84], [-3.81, 12.64, 21.85], [-2.06, 10.84, 22.66], [-5.32, 5.49, 23.4], [-3.6, 12.6, 24.47], [-5.41, 7.2, 6.79], [-5.41, 9.0, 7.74], [-0.02, 1.81, 8.67], [-5.41, 7.2, 9.41], [3.58, 7.19, 10.38], [-0.01, 1.8, 11.38], [-5.4, 7.19, 11.99], [-5.39, 8.99, 13.0], [0.0, 1.8, 14.04], [-5.39, 7.19, 14.56], [0.0, 0.0, 15.6], [0.0, 1.8, 16.64], [-5.39, 7.19, 17.16], [-5.39, 8.99, 18.2], [-0.01, 1.86, 19.29], [-5.42, 7.29, 19.85], [0.01, 0.04, 20.84], [-0.39, 1.91, 21.9], [-5.79, 7.38, 22.66], [-6.15, 9.19, 23.57], [-0.66, 1.51, 24.62], [1.78, 3.6, 6.79], [1.78, 5.4, 7.74], [-0.02, 5.4, 8.67], [1.78, 3.6, 9.41], [-0.02, 3.6, 10.38], [-0.01, 5.4, 11.38], [1.8, 3.6, 11.99], [1.8, 5.39, 13.0], [0.0, 5.39, 14.04], [-5.39, 10.79, 14.56], [0.0, 3.6, 15.6], [0.0, 5.39, 16.64], [-5.39, 10.79, 17.16], [1.8, 5.39, 18.2], [0.02, 5.41, 19.27], [-5.37, 10.83, 19.71], [0.05, 3.62, 20.72], [-0.19, 5.34, 21.84], [-5.42, 10.7, 22.26], [1.79, 5.29, 23.39], [0.15, 4.13, 24.01], [1.78, 7.2, 6.79], [1.78, 9.0, 7.74], [-0.02, 9.0, 8.67], [1.78, 7.2, 9.41], [-0.02, 7.19, 10.38], [-0.01, 8.99, 11.38], [1.8, 7.19, 11.99], [1.8, 8.99, 13.0], [0.0, 8.99, 14.04], [1.8, 7.19, 14.56], [0.0, 7.19, 15.6], [0.0, 8.99, 16.64], [1.8, 7.19, 17.16], [1.8, 8.99, 18.2], [-0.0, 9.08, 19.25], [1.77, 7.28, 19.87], [-0.02, 7.15, 20.82], [-0.3, 8.97, 21.81], [1.44, 7.11, 22.58], [1.33, 8.99, 23.31], [-0.39, 8.87, 24.5], [-0.53, 9.37, 37.92], [-5.11, 11.0, 38.01], [-0.07, 7.04, 37.37], [-2.9, 10.45, 37.39], [2.3, 5.96, 37.24], [-2.36, 8.01, 36.66], [1.69, 8.44, 36.44], [-4.55, 8.86, 36.18], [-4.95, 11.11, 35.45], [-0.36, 9.37, 35.58], [1.91, 6.24, 34.85], [-2.47, 10.09, 34.8], [-0.42, 7.17, 34.79], [-4.8, 8.89, 33.8], [2.02, 8.36, 33.78], [-2.55, 8.01, 33.62], [-0.43, 9.3, 32.97], [-4.93, 11.1, 32.97], [-0.09, 7.01, 32.31], [-2.89, 10.32, 32.14], [2.19, 6.1, 32.08], [-2.31, 7.89, 31.21], [1.61, 8.52, 31.15], [-4.58, 8.81, 30.96], [-4.92, 11.13, 30.43], [-0.44, 9.28, 30.36], [1.99, 6.17, 29.56], [-2.53, 10.1, 29.56], [-0.27, 7.04, 29.47], [-4.95, 9.15, 28.53], [2.01, 8.36, 28.52], [-2.69, 8.06, 28.34], [-0.46, 9.35, 27.88], [-5.13, 11.01, 26.93], [-0.05, 6.92, 27.15], [-2.78, 10.27, 26.94], [2.2, 6.19, 27.0], [-1.91, 7.82, 26.06], [1.17, 8.64, 25.96], [-4.29, 8.86, 25.85], [-2.33, 5.78, 37.92], [-6.9, 7.41, 38.01], [-1.87, 3.44, 37.37], [-4.7, 6.86, 37.39], [0.5, 2.37, 37.24], [-4.15, 4.42, 36.66], [-0.11, 4.84, 36.44], [-2.75, 12.46, 36.18], [-6.74, 7.51, 35.45], [-2.16, 5.78, 35.58], [0.11, 2.64, 34.85], [-4.27, 6.49, 34.8], [-2.22, 3.58, 34.79], [-3.0, 12.49, 33.8], [0.22, 4.77, 33.78], [-4.35, 4.41, 33.62], [-2.23, 5.71, 32.97], [-6.72, 7.51, 32.97], [-1.89, 3.41, 32.31], [-4.69, 6.72, 32.14], [0.39, 2.5, 32.08], [-4.11, 4.3, 31.21], [-0.19, 4.92, 31.15], [-2.8, 12.41, 31.04], [-6.75, 7.5, 30.36], [-2.25, 5.73, 30.3], [0.09, 2.6, 29.74], [-4.3, 6.61, 29.49], [-2.14, 3.55, 29.45], [-3.01, 12.48, 28.62], [0.3, 4.53, 28.43], [-4.3, 4.46, 28.42], [-2.23, 5.74, 27.72], [-6.63, 7.54, 27.94], [-1.78, 3.45, 27.01], [-4.71, 6.76, 26.8], [0.46, 2.09, 26.38], [-4.14, 4.22, 26.05], [-0.14, 4.92, 25.86], [-2.92, 12.44, 26.06]], "relaxed_positions_A": [[-1.82, 3.6, 6.79], [-1.81, 5.4, 7.74], [-3.61, 5.4, 8.67], [-1.81, 3.6, 9.41], [-0.02, 10.79, 10.38], [-3.6, 5.4, 11.38], [-1.8, 3.6, 11.99], [-1.8, 5.39, 13.0], [-3.6, 5.39, 14.04], [-1.8, 3.6, 14.56], [-3.6, 3.6, 15.6], [-3.6, 5.39, 16.64], [-1.8, 3.6, 17.16], [-1.8, 5.39, 18.2], [-3.6, 5.43, 19.2], [-1.83, 3.66, 19.8], [-3.63, 3.64, 20.81], [-4.05, 5.48, 21.68], [-2.21, 3.67, 22.49], [-1.63, 5.31, 23.57], [-3.51, 5.18, 24.28], [-1.82, 7.2, 6.79], [-1.81, 9.0, 7.74], [-3.61, 9.0, 8.67], [-1.81, 7.2, 9.41], [-3.61, 7.19, 10.38], [-3.6, 8.99, 11.38], [-1.8, 7.19, 11.99], [-1.8, 8.99, 13.0], [-3.6, 8.99, 14.04], [-1.8, 7.19, 14.56], [-3.6, 7.19, 15.6], [-3.6, 8.99, 16.64], [-1.8, 7.19, 17.16], [-1.8, 8.99, 18.2], [-3.6, 8.95, 19.18], [-1.78, 7.17, 19.76], [-3.56, 7.22, 20.75], [-3.46, 8.97, 21.69], [-1.99, 7.07, 22.54], [-2.17, 8.95, 23.4], [-4.14, 9.23, 24.16], [-1.82, 10.8, 6.79], [-1.81, 12.59, 7.74], [-3.61, 12.6, 8.67], [-1.81, 10.8, 9.41], [-3.61, 10.79, 10.38], [-3.6, 12.59, 11.38], [-1.8, 10.79, 11.99], [-1.8, 12.59, 13.0], [-3.6, 12.59, 14.04], [-1.8, 10.79, 14.56], [-3.6, 10.79, 15.6], [-3.6, 12.59, 16.64], [-1.8, 10.79, 17.16], [-1.8, 12.59, 18.2], [-3.6, 12.66, 19.24], [-1.84, 10.81, 19.79], [-3.62, 10.81, 20.84], [-3.77, 12.64, 21.84], [-2.0, 10.84, 22.6], [-5.29, 5.49, 23.4], [-3.56, 12.56, 24.44], [-5.41, 7.2, 6.79], [-5.41, 9.0, 7.74], [-0.02, 1.81, 8.67], [-5.41, 7.2, 9.41], [3.58, 7.19, 10.38], [-0.01, 1.8, 11.38], [-5.4, 7.19, 11.99], [-5.39, 8.99, 13.0], [0.0, 1.8, 14.04], [-5.39, 7.19, 14.56], [0.0, 0.0, 15.6], [0.0, 1.8, 16.64], [-5.39, 7.19, 17.16], [-5.39, 8.99, 18.2], [-0.01, 1.85, 19.25], [-5.43, 7.27, 19.83], [0.01, 0.05, 20.86], [-0.34, 1.9, 21.87], [-5.73, 7.38, 22.62], [-6.13, 9.2, 23.56], [-0.64, 1.53, 24.6], [1.78, 3.6, 6.79], [1.78, 5.4, 7.74], [-0.02, 5.4, 8.67], [1.78, 3.6, 9.41], [-0.02, 3.6, 10.38], [-0.01, 5.4, 11.38], [1.8, 3.6, 11.99], [1.8, 5.39, 13.0], [0.0, 5.39, 14.04], [-5.39, 10.79, 14.56], [0.0, 3.6, 15.6], [0.0, 5.39, 16.64], [-5.39, 10.79, 17.16], [1.8, 5.39, 18.2], [0.02, 5.39, 19.24], [-5.37, 10.81, 19.71], [0.04, 3.63, 20.73], [-0.14, 5.36, 21.82], [-5.41, 10.72, 22.24], [1.81, 5.3, 23.38], [0.18, 4.14, 24.0], [1.78, 7.2, 6.79], [1.78, 9.0, 7.74], [-0.02, 9.0, 8.67], [1.78, 7.2, 9.41], [-0.02, 7.19, 10.38], [-0.01, 8.99, 11.38], [1.8, 7.19, 11.99], [1.8, 8.99, 13.0], [0.0, 8.99, 14.04], [1.8, 7.19, 14.56], [0.0, 7.19, 15.6], [0.0, 8.99, 16.64], [1.8, 7.19, 17.16], [1.8, 8.99, 18.2], [0.0, 9.03, 19.22], [1.78, 7.24, 19.84], [-0.01, 7.17, 20.82], [-0.26, 8.98, 21.77], [1.51, 7.12, 22.53], [1.33, 9.0, 23.33], [-0.39, 8.82, 24.44], [-0.53, 9.33, 37.96], [-5.1, 10.96, 38.06], [-0.07, 7.0, 37.42], [-2.9, 10.41, 37.43], [2.3, 5.92, 37.29], [-2.35, 7.97, 36.71], [1.69, 8.4, 36.49], [-4.55, 8.82, 36.22], [-4.94, 11.06, 35.5], [-0.36, 9.33, 35.62], [1.92, 6.19, 34.89], [-2.47, 10.05, 34.84], [-0.41, 7.13, 34.84], [-4.79, 8.85, 33.85], [2.02, 8.32, 33.82], [-2.55, 7.97, 33.66], [-0.43, 9.26, 33.02], [-4.92, 11.06, 33.02], [-0.09, 6.97, 32.35], [-2.89, 10.28, 32.19], [2.19, 6.06, 32.12], [-2.31, 7.85, 31.26], [1.61, 8.48, 31.19], [-4.56, 8.75, 30.99], [-4.91, 11.06, 30.49], [-0.45, 9.23, 30.4], [1.95, 6.11, 29.66], [-2.49, 10.13, 29.58], [-0.26, 7.01, 29.52], [-4.95, 9.14, 28.56], [1.98, 8.28, 28.54], [-2.67, 8.07, 28.39], [-0.45, 9.3, 27.91], [-5.1, 10.97, 26.92], [-0.08, 6.92, 27.18], [-2.76, 10.31, 26.95], [2.16, 6.15, 26.97], [-1.98, 7.78, 26.08], [1.15, 8.58, 25.93], [-4.21, 8.84, 25.83], [-2.33, 5.74, 37.96], [-6.9, 7.37, 38.06], [-1.87, 3.4, 37.42], [-4.7, 6.82, 37.43], [0.5, 2.33, 37.29], [-4.15, 4.38, 36.71], [-0.1, 4.8, 36.49], [-2.75, 12.42, 36.22], [-6.74, 7.47, 35.5], [-2.16, 5.74, 35.62], [0.12, 2.6, 34.89], [-4.26, 6.45, 34.84], [-2.21, 3.54, 34.84], [-3.0, 12.45, 33.85], [0.22, 4.72, 33.82], [-4.34, 4.37, 33.66], [-2.23, 5.67, 33.02], [-6.72, 7.47, 33.02], [-1.89, 3.37, 32.35], [-4.68, 6.68, 32.19], [0.39, 2.46, 32.12], [-4.1, 4.26, 31.26], [-0.19, 4.88, 31.19], [-2.78, 12.37, 31.04], [-6.76, 7.47, 30.39], [-2.26, 5.69, 30.36], [0.07, 2.59, 29.8], [-4.29, 6.58, 29.49], [-2.13, 3.5, 29.46], [-3.09, 12.48, 28.61], [0.31, 4.52, 28.46], [-4.34, 4.43, 28.42], [-2.22, 5.73, 27.78], [-6.62, 7.55, 27.95], [-1.78, 3.37, 27.06], [-4.74, 6.75, 26.79], [0.49, 2.11, 26.38], [-4.05, 4.18, 26.06], [-0.16, 4.91, 25.89], [-2.91, 12.47, 26.05]], "largest_force_eV_per_A": 0.022}, "notes_on_the_results": {"warnings": ["The joined cell has rearranged, moving an atom of O in ZrO₂ by 1.3 Å, and another search could end elsewhere."]}, "run_times": ["structure search with the learned potential PET-MAD and D3 (206 atoms): 541 s on 16 vCPUs (AMD EPYC).", "r²SCAN+rVV10 potentials and edges of a bulk crystal in our DFT code (6 atoms): 4 s on 16 vCPUs (AMD EPYC).", "HSE06 band edges of a bulk crystal in our DFT code (6 atoms): 6 s on 16 vCPUs (AMD EPYC).", "r²SCAN+rVV10 relaxation of a slab in our DFT code, 7 runs (80 to 206 atoms): 138 to 1,709 s each on 16 vCPUs (Intel Xeon).", "r²SCAN+rVV10 single point of a slab in our DFT code, 3 runs (206 atoms): 247 to 383 s each on 60 vCPUs (Intel Xeon).", "r²SCAN+rVV10 single point of a slab in our DFT code, 4 runs (80 to 126 atoms): 94 to 192 s each on 16 vCPUs (Intel Xeon)."]}